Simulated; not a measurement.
{"material": "amorphous Al₄₆Si₄₄Ti₁₀ oxide", "family": "silicate, aluminate and oxynitride glasses", "design": {"Al": 46, "Mg": 0, "Sr": 0, "La": 0, "Y": 0, "Sc": 0, "Ta": 0, "Ti": 10, "nitrogen": 0}, "nominal_atomic_percent": {"Al": 16.61, "Si": 15.88, "Ti": 3.61, "O": 63.9}, "method": "One small cell of this glass, which a learned potential quenched from the melt. r²SCAN in the DFT code relaxed the atoms without spin, in a cell whose volume the potential had set, and HSE06 was run on the result. A gap lies between a cell's highest filled and lowest empty levels at Γ, so tail and defect states count. The formation energy is from the elements' crystals and O₂ and N₂ molecules, with no correction. The quench is many orders of magnitude faster than any real melt's, and the glass has no hydrogen or pores, so a deposited film may be denser or lighter. This composition may crystallise or unmix when it is really melted.", "check_against_measurements": "None of these values has been checked against measurements.", "atoms_in_the_cell": {"Al": 14, "O": 53, "Si": 13, "Ti": 3}, "shows_crystalline_order": false, "formation_energy_ev_per_atom": -2.984, "r2scan_gap_ev": 2.472, "hse06_gap_ev": 3.784, "relaxation": {"converged": true, "steps": 8, "energy_change_ev": -0.181, "largest_force_left_ev_per_angstrom": 0.051}, "structure_from_the_learned_potential": {"cubic_cell_side_angstrom": 10.433, "positions_angstrom": {"Al": [[4.26, 2.276, 0.628], [0.296, 0.881, 3.627], [2.481, 8.142, 7.836], [1.052, 5.632, 3.152], [2.218, 2.577, 2.601], [7.439, 7.315, 6.04], [1.133, 2.64, 10.073], [0.209, 8.48, 1.991], [4.381, 5.286, 0.669], [4.457, 0.941, 7.18], [1.958, 2.521, 6.802], [2.435, 10.38, 4.972], [10.128, 9.32, 6.402], [5.85, 6.578, 3.262]], "O": [[0.372, 2.479, 2.575], [2.482, 2.446, 0.798], [3.504, 5.003, 8.294], [5.954, 9.067, 10.42], [9.31, 7.671, 5.921], [2.909, 1.021, 6.303], [7.131, 0.281, 8.652], [5.968, 0.792, 6.306], [0.321, 4.299, 10.165], [5.138, 5.084, 2.324], [9.808, 4.969, 2.739], [9.873, 9.437, 8.137], [4.159, 2.45, 7.986], [8.167, 3.128, 6.489], [4.622, 10.143, 8.389], [2.576, 3.902, 5.924], [0.708, 6.099, 4.754], [3.869, 7.579, 6.972], [7.686, 5.744, 6.672], [2.347, 4.311, 3.326], [5.386, 7.888, 2.286], [2.107, 9.699, 8.514], [8.556, 5.713, 0.624], [3.414, 8.246, 0.615], [4.429, 2.6, 2.356], [2.659, 5.624, 0.527], [1.164, 8.046, 6.596], [0.047, 10.054, 2.521], [1.407, 7.044, 2.104], [0.273, 2.233, 6.385], [0.834, 8.468, 0.33], [7.058, 3.214, 3.06], [5.308, 6.549, 0.008], [1.945, 7.024, 9.154], [9.222, 7.612, 2.327], [5.327, 1.116, 0.071], [7.46, 5.985, 3.206], [2.182, 1.152, 3.665], [3.494, 8.978, 4.805], [3.526, 6.231, 4.674], [9.207, 1.867, 4.286], [7.126, 8.828, 6.754], [8.474, 4.282, 8.829], [0.516, 5.652, 7.362], [5.788, 7.259, 4.988], [6.077, 4.177, 7.893], [0.626, 10.209, 5.153], [1.702, 3.155, 8.476], [8.652, 0.467, 6.392], [4.723, 3.784, 10.194], [0.318, 1.142, 9.956], [8.725, 3.15, 0.899], [4.813, 3.94, 4.534]], "Si": [[2.125, 7.248, 0.449], [7.618, 4.354, 7.444], [4.644, 3.871, 8.5], [5.492, 3.612, 3.085], [4.149, 7.608, 5.402], [9.193, 1.996, 5.95], [8.689, 6.135, 2.206], [0.277, 6.723, 6.139], [7.151, 10.396, 7.033], [5.043, 7.973, 0.716], [3.318, 4.598, 4.718], [9.092, 4.369, 10.299], [5.751, 10.376, 9.505]], "Ti": [[8.988, 3.138, 2.702], [1.703, 5.11, 8.691], [0.589, 9.877, 9.415]]}}, "structure_relaxed_by_dft": {"cubic_cell_side_angstrom": 10.433, "positions_angstrom": {"Al": [[4.25, 2.27, 0.604], [0.292, 0.861, 3.634], [2.497, 8.209, 7.869], [1.049, 5.645, 3.162], [2.198, 2.575, 2.589], [7.451, 7.314, 6.057], [1.09, 2.625, 10.068], [0.261, 8.484, 1.996], [4.414, 5.292, 0.666], [4.466, 0.92, 7.15], [1.967, 2.48, 6.853], [2.425, 10.361, 4.959], [10.117, 9.335, 6.424], [5.864, 6.623, 3.253]], "O": [[0.346, 2.486, 2.514], [2.463, 2.43, 0.797], [3.517, 5.014, 8.223], [5.981, 9.06, 10.391], [9.32, 7.671, 5.937], [2.898, 0.976, 6.311], [7.111, 0.293, 8.629], [5.977, 0.803, 6.282], [0.296, 4.3, 10.175], [5.155, 5.107, 2.346], [9.795, 4.948, 2.749], [9.849, 9.408, 8.151], [4.139, 2.432, 7.969], [8.191, 3.116, 6.51], [4.62, 10.111, 8.351], [2.536, 3.832, 5.901], [0.683, 6.126, 4.756], [3.888, 7.632, 7.001], [7.7, 5.726, 6.657], [2.315, 4.306, 3.332], [5.389, 7.915, 2.272], [2.05, 9.741, 8.576], [8.553, 5.742, 0.646], [3.443, 8.24, 0.578], [4.432, 2.625, 2.33], [2.685, 5.624, 0.485], [1.183, 8.072, 6.614], [0.108, 10.084, 2.459], [1.462, 7.034, 2.114], [0.278, 2.164, 6.475], [0.838, 8.432, 0.321], [7.066, 3.256, 3.087], [5.352, 6.543, 0.01], [1.975, 7.029, 9.14], [9.293, 7.603, 2.38], [5.3, 1.102, 0.041], [7.478, 6.047, 3.237], [2.148, 1.183, 3.686], [3.466, 8.946, 4.787], [3.476, 6.2, 4.749], [9.272, 1.872, 4.313], [7.099, 8.83, 6.736], [8.454, 4.31, 8.842], [0.576, 5.656, 7.352], [5.756, 7.237, 4.987], [6.07, 4.15, 7.86], [0.619, 10.173, 5.132], [1.719, 3.17, 8.51], [8.651, 0.446, 6.385], [4.703, 3.789, 10.17], [0.25, 1.158, 9.932], [8.693, 3.175, 0.901], [4.778, 3.902, 4.536]], "Si": [[2.142, 7.259, 0.438], [7.62, 4.34, 7.441], [4.633, 3.854, 8.472], [5.495, 3.619, 3.094], [4.128, 7.599, 5.424], [9.213, 1.975, 5.976], [8.698, 6.161, 2.224], [0.305, 6.759, 6.154], [7.144, 10.401, 7.02], [5.067, 7.973, 0.696], [3.292, 4.574, 4.738], [9.079, 4.404, 10.308], [5.743, 10.36, 9.474]], "Ti": [[9.008, 3.134, 2.68], [1.743, 5.133, 8.69], [0.523, 9.88, 9.44]]}}, "run_times": ["a learned potential's quench at 7 K/ps in LAMMPS, 4 melts to a run, 4 runs (399 atoms): 3,290 to 4,289 s each on 4 vCPUs (AMD EPYC).", "a learned potential's quench of 6 small cells in LAMMPS (83 atoms): 273 s on 4 vCPUs (AMD EPYC).", "r²SCAN relaxation, 6 runs (78 to 83 atoms): 34 to 108 s each on 16 vCPUs (Intel Xeon).", "r²SCAN single point, 6 runs (78 to 83 atoms): 7 to 18 s each on 16 vCPUs (Intel Xeon).", "HSE06 single point, 6 runs (78 to 83 atoms): 26 to 40 s each on 16 vCPUs (Intel Xeon)."]}